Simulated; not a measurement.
{"series": "Adsorption of ZnMe2 on monoclinic HfO₂(-111)", "what_changes": "how the surface is ended", "about": "These values are gathered from the members' own records, and the series may have further members that aren't given here. A pair of members is compared in the methods that have both. The methods disagree on it if two put it in opposite orders, each by more than any stated margin, and it's otherwise too close to tell if one is within that margin. Signs are counted likewise. A percentage is null where the mean size is within the margin. Agreement between methods doesn't show that they're right.", "quantities": [{"quantity": "adsorption energy, in eV", "methods_and_checks": ["Plane-wave PAW DFT, with one adsorbate in a periodic slab's cell. A learned potential proposed the poses, r²SCAN+rVV10 relaxed the best, and the other functionals took its lowest structure, which they relaxed again on metals and left as it was elsewhere, so another form may be lower in them. Each value is for the lowest structure found in which the adsorbate stays whole, counted from the clean slab and the free adsorbate, and is negative for binding. A member that reacted in every start, or in effect in its lowest structure, is missing. Reactions weren't searched for and no barrier was calculated, so a member with no remark on a lower product may be only metastable too. Members can also differ in their cell, as each one's coverage shows, and unlike surfaces in their slab's thickness and in how fully they're ended."], "members": [{"member": "bare monoclinic HfO₂(-111)", "note": "0.8 per nm²; C bonded to the surface's Hf at 2.63 Å; its class is unchecked against measurements", "r²SCAN+rVV10": -1.27, "rev-vdW-DF2": -0.78, "RPBE-D3": -0.62, "HSE06-D3": -1.3, "ωB97M-V": -1.26}, {"member": "fluorinated monoclinic HfO₂(-111), with 18.3 F per nm²", "note": "0.8 per nm²; no bond to the surface; counted from a metastable form of the clean slab; its class is unchecked against measurements", "r²SCAN+rVV10": -0.46, "rev-vdW-DF2": -0.31, "RPBE-D3": -0.39, "HSE06-D3": -0.51, "ωB97M-V": -0.46}, {"member": "hydroxylated monoclinic HfO₂(-111), with 2.3 terminal OH and 2.3 bridging OH per nm²", "note": "0.8 per nm²; C bonded to the surface's Hf at 2.57 Å; its class is unchecked against measurements", "r²SCAN+rVV10": -1.39, "rev-vdW-DF2": -0.85, "RPBE-D3": -0.67, "HSE06-D3": -1.39, "ωB97M-V": -1.37}], "agreement": {"margin": 0.05, "all methods": {"on_each_member's_sign": {"agree": 3, "disagree": 0}, "on_each_pair's_order": {"agree": 2, "disagree": 0, "too_close_to_tell": 1}}, "rev-vdW-DF2 against r²SCAN+rVV10": {"on_each_member's_sign": {"agree": 3, "disagree": 0}, "on_each_pair's_order": {"agree": 3, "disagree": 0}, "mean_difference": 0.393, "mean_absolute_difference_as_percent_of_the_mean_size": 37.8, "mean_absolute_difference_in_changes_between_members_as_percent_of_their_mean_size": 41.9}, "RPBE-D3 against r²SCAN+rVV10": {"on_each_member's_sign": {"agree": 3, "disagree": 0}, "on_each_pair's_order": {"agree": 2, "disagree": 0, "too_close_to_tell": 1}, "mean_difference": 0.48, "mean_absolute_difference_as_percent_of_the_mean_size": 46.2, "mean_absolute_difference_in_changes_between_members_as_percent_of_their_mean_size": 69.9}, "HSE06-D3 against r²SCAN+rVV10": {"on_each_member's_sign": {"agree": 3, "disagree": 0}, "on_each_pair's_order": {"agree": 3, "disagree": 0}, "mean_difference": -0.0267, "mean_absolute_difference_as_percent_of_the_mean_size": 2.6, "mean_absolute_difference_in_changes_between_members_as_percent_of_their_mean_size": 5.4}, "ωB97M-V against r²SCAN+rVV10": {"on_each_member's_sign": {"agree": 3, "disagree": 0}, "on_each_pair's_order": {"agree": 3, "disagree": 0}, "mean_difference": 0.01, "mean_absolute_difference_as_percent_of_the_mean_size": 1.0, "mean_absolute_difference_in_changes_between_members_as_percent_of_their_mean_size": 2.2}}}]}